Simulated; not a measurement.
{"material": "C2/c CaAl₄O₇(100) on Ibam SiSe₂(110)", "family": "junctions of semiconductors and insulators", "design": {"substrate": "SiSe2", "film": "CaAl4O7", "fit": 1}, "method": "One abrupt interface between two stoichiometric slabs in vacuum, at 0 K, with the film strained to the substrate. Indices are on the axes of each space group's standard setting. Each crystal was relaxed beforehand in r²SCAN+rVV10 in VASP. The learned potential PET-MAD ranked its faces and endings, and with D3 chose the arrangement, and but for magnetic metals and some other magnets set the film's thinning and inner displacements and each slab's far face, which DFT holds as they are. r²SCAN+rVV10 in our DFT code (PAW, 480 eV, dipole correction) relaxed up to 6 Å on each side of the interface, and the same atoms of each slab alone, for up to three pairs of endings. The values are those of the pair with the highest work of separation less the cost of its two cuts, which is the potential's less what the bare slabs gain in DFT. Band edges are those of the unstrained bulk crystals in HSE06, plus any spin–orbit shift from r²SCAN in VASP, lined up by the atoms' potentials in each slab's middle, and followed to the interface along any field there.", "check_against_measurements": {"summary": "The valence offsets were compared with published measurements on 103 pairs, whatever face was measured, and the conduction offsets on 40, many of them derived from measured gaps. They were 0.91 and 0.93 eV off (root mean square). Half of the valence offsets were within 0.38 eV, but 19 missed by over 1 eV, and the worst by 3.9 eV. Sorted afterwards, those with a face that is said to be made neutral by a partly filled plane, or with a warning of a field, did no better than predicting no change, and those with a gap of over 6 eV were about 1.2 eV off. The work and the dipole are unchecked. About a fifth of the library was added after this comparison: most of its magnets, ordered alloys and semimetals, every crystal of over 24 atoms, and those with Pr, Nd or a noble gas.", "properties": {"valence offset": {"bar": "missed, with a mean error in a change of 0.92 eV, against a bar of 0.35 and 1.76 for predicting no change", "least_change_taken_as_resolved": "0.95 eV"}, "conduction offset": {"bar": "missed, with a mean error in a change of 0.70 eV, against a bar of 0.35 and 1.42 for predicting no change", "least_change_taken_as_resolved": "0.95 eV"}}}, "known_limit": "Our DFT code often warns that a k-mesh, which is shifted off Γ, lacks the crystal's symmetry. For 107 bulk crystals with that warning, the HSE06 gaps were within 0.1 eV of VASP's. Its effect on the slabs is untested.", "warnings": ["Nothing tests how far the two crystals would react in time, or whether this interface could be grown. Other faces, endings or oxygen contents can give very different values."], "caution": "Some of these results are doubtful; see the notes after them.", "substrate": {"formula": "SiSe2", "space_group": "Ibam", "lattice_lengths_A": [6.008, 9.642, 5.851], "face": "(110)", "cells_in_the_ending": 1, "outer_planes_before_relaxing": "Se, Se at 1.3 Å, Si₂ at 1.7 Å, Se at 2.2 Å", "on_the_relaxed_bare_face": "each element's outermost atom lies at a depth of 0.0 Å for Se and 1.7 Å for Si", "hse06_gap_eV": 2.66, "r2scan_rvv10_gap_without_spin_orbit_coupling_eV": 2.04, "spin_orbit_coupling_included": true, "bare_ionisation_energy_eV": 6.19, "bare_electron_affinity_eV": 3.53}, "film": {"formula": "CaAl4O7", "space_group": "C2/c", "lattice_lengths_A": [12.825, 8.862, 5.441], "face": "(100)", "cells_in_the_ending": 1, "outer_planes_before_relaxing": "CaO, Al₂O₄ at 1.4 Å, Al₂ at 2.0 Å, O₂ at 2.4 Å (the cut goes through a plane of Ca₂O₂, and leaves it partly filled, with CaO)", "on_the_relaxed_bare_face": "each element's outermost atom lies at a depth of 0.0 Å for O, 0.4 Å for Ca and 1.0 Å for Al", "note": "The lattice lengths are the unstrained crystal's, and the bare levels the strained film's.", "hse06_gap_eV": 5.88, "r2scan_rvv10_gap_without_spin_orbit_coupling_eV": 4.73, "spin_orbit_coupling_included": false, "bare_ionisation_energy_eV": 7.19, "bare_electron_affinity_eV": 1.31}, "fit": "2 cells of CaAl₄O₇(100) on 3 of SiSe₂(110), with [011] along [1-13], in 99.7 Å² and 216 atoms; the film is strained by +4.4% and −1.0% in the plane and −1.1% along its normal", "values": {"valence_offset_eV": -0.4, "conduction_offset_eV": 2.82, "work_of_separation_J_per_m2": 0.29, "shortest_distance_across_A": 2.99, "interface_dipole_eV": 0.6, "alignment": "straddling (type I), with the lower conduction edge in SiSe₂ and the higher valence edge in SiSe₂"}, "standard_errors": {}, "definitions": {"valence_offset_eV": "The film's valence edge less the substrate's.", "conduction_offset_eV": "The film's conduction edge less the substrate's.", "work_of_separation_J_per_m2": "The energy to part the interface into two relaxed slabs, with the film still strained.", "shortest_distance_across_A": "The shortest distance between an atom of the substrate and one of the film.", "interface_dipole_eV": "How far joining raises the film's levels against the substrate's, from where a common vacuum level puts them."}, "search": ["the learned potential PET-MAD, with D3's dispersion, relaxed 32 placings, and has a work of separation of 0.35 J/m² for this one", "SiSe₂ ends, before relaxing and in one cell of its face, in Se, Se at 1.3 Å, Si₂ at 1.7 Å, Se at 2.2 Å", "CaAl₄O₇ ends, before relaxing and in one cell of its face, in CaO, Al₂O₄ at 1.4 Å, Al₂ at 2.0 Å, O₂ at 2.4 Å (the cut goes through a plane of Ca₂O₂, and leaves it partly filled, with CaO)"], "other_endings": [], "bonding": "shortest distance across 2.99 Å (O–Se, the film's atom first); contacts within 1.17 times their covalent radii and 0.7 Å of both atoms' shortest: Ca–Se 3.0 per nm² at 3.23–3.45 Å", "structure": {"cell_A": [[-8.776, -5.68, 0.0], [8.776, -5.68, 0.0], [0.0, 0.0, 51.2]], "symbols": "Se Se Si Si Se Se Se Se Si Si Se Se Se Se Si Si Se Se Se Se Si Si Se Se Se Se Si Si Se Se Se Se Si Si Se Se Se Se Si Si Se Se Se Se Si Si Se Se Se Se Si Si Se Se Se Se Si Si Se Se Se Se Si Si Se Se Se Se Si Si Se Se Ca O O O O O Al Al Al Al O O O O Al Al Al Al O O O O Ca Ca O O O O O O Al Al Al Al O O O O Al Al Al Al O O O O Ca Ca O O O O O O Al Al Al Al O O O O Al Al Al Al O O O O Ca O Ca O O O O O Al Al Al Al O O O O Al Al Al Al O O O O Ca Ca O O O O O O Al Al Al Al O O O O Al Al Al Al O O O O Ca Ca O O O O O O Al Al Al Al O O O O Al Al Al Al O O O O Ca O", "substrate_atoms": 72, "positions_from_the_learned_potential_A": [[-2.94, -2.11, 6.7], [-0.02, -0.12, 8.04], [4.37, -7.51, 8.43], [-1.48, -1.83, 8.43], [-0.02, -3.54, 8.78], [5.83, -7.23, 10.16], [-2.93, -5.34, 11.82], [0.0, -3.31, 13.09], [1.46, -5.01, 13.55], [-1.46, -5.01, 13.55], [5.85, -6.7, 14.0], [-2.93, -4.67, 15.27], [0.0, -2.84, 16.92], [5.85, -6.49, 18.19], [-1.46, -2.5, 18.64], [4.39, -8.18, 18.64], [-2.93, -4.2, 19.1], [0.0, -2.17, 20.37], [5.62, -5.87, 22.3], [-3.12, -4.08, 23.25], [-1.61, -5.74, 23.68], [1.22, -5.73, 24.01], [-0.21, -1.78, 24.24], [-0.37, -5.48, 25.57], [2.91, -2.11, 6.7], [-2.94, -5.8, 8.04], [1.44, -1.83, 8.43], [-4.41, -7.51, 8.43], [-2.95, -9.22, 8.78], [-5.87, -7.23, 10.16], [2.93, -5.34, 11.82], [-2.93, -8.99, 13.09], [7.31, -5.01, 13.55], [4.39, -5.01, 13.55], [-5.85, -6.7, 14.0], [2.93, -4.67, 15.27], [-2.93, -8.52, 16.92], [-5.85, -6.49, 18.19], [-4.39, -8.18, 18.64], [1.46, -2.5, 18.64], [2.93, -4.2, 19.1], [-2.93, -7.85, 20.37], [-6.11, -6.09, 21.99], [2.72, -3.96, 24.0], [4.24, -5.68, 24.1], [7.17, -5.68, 23.97], [-3.02, -7.52, 23.92], [5.77, -5.29, 25.74], [-0.02, -7.79, 6.7], [2.91, -5.8, 8.04], [-1.48, -7.51, 8.43], [1.44, -7.51, 8.43], [2.9, -9.22, 8.78], [-0.02, -7.23, 10.16], [0.0, -11.02, 11.82], [2.93, -8.99, 13.09], [-4.39, -5.01, 13.55], [-7.31, -5.01, 13.55], [-0.0, -6.7, 14.0], [0.0, -10.35, 15.27], [2.93, -8.52, 16.92], [-0.0, -6.49, 18.19], [1.46, -8.18, 18.64], [-1.46, -8.18, 18.64], [0.0, -9.88, 19.1], [2.93, -7.85, 20.37], [0.02, -5.93, 22.08], [-0.1, -9.69, 23.6], [-7.49, -5.81, 23.79], [-4.5, -5.84, 23.6], [2.76, -7.43, 24.28], [-5.9, -5.65, 25.43], [-5.65, -5.97, 43.98], [1.07, -1.18, 44.5], [-4.15, -4.4, 43.47], [-3.62, -7.04, 43.66], [2.81, -2.26, 42.86], [-1.4, -5.07, 43.68], [1.18, -2.55, 43.27], [0.08, -5.82, 43.45], [-4.3, -8.45, 42.9], [-2.9, -5.57, 43.06], [1.17, -4.41, 42.82], [-0.05, -7.28, 42.38], [-3.79, -8.59, 41.2], [-2.99, -5.75, 41.22], [1.58, -4.41, 40.94], [0.04, -7.25, 40.64], [-4.0, -4.51, 40.38], [-3.0, -7.3, 40.29], [-5.65, -5.05, 40.49], [-1.41, -7.82, 39.92], [1.24, -2.81, 40.27], [0.46, -5.59, 40.24], [-0.89, -9.75, 38.84], [-6.25, -6.94, 38.84], [5.51, -4.08, 38.84], [-3.88, -6.93, 38.84], [0.37, -8.26, 37.43], [-7.5, -5.42, 37.43], [-1.43, -5.92, 37.41], [3.06, -3.08, 37.41], [-3.06, -6.45, 37.36], [4.7, -3.62, 37.35], [0.07, -6.6, 36.87], [1.57, -3.77, 36.87], [-3.08, -8.06, 36.5], [-4.06, -5.22, 36.5], [0.33, -6.71, 35.1], [1.3, -3.87, 35.1], [-2.83, -8.17, 34.73], [-4.32, -5.32, 34.73], [0.31, -8.32, 34.24], [-7.46, -5.47, 34.25], [-1.33, -8.85, 34.18], [-5.82, -6.01, 34.19], [-3.14, -6.52, 34.17], [4.74, -3.67, 34.17], [-5.28, -7.83, 32.76], [-1.86, -5.02, 32.76], [1.12, -2.16, 32.76], [0.51, -5.01, 32.76], [-4.02, -6.34, 31.38], [-3.18, -9.23, 31.42], [2.94, -4.05, 31.2], [-1.33, -6.92, 31.63], [1.28, -4.54, 31.24], [0.28, -7.41, 31.29], [-4.33, -4.73, 30.71], [-2.78, -7.57, 31.0], [-7.76, -6.12, 30.39], [0.26, -8.97, 30.37], [-3.89, -4.84, 28.88], [-2.79, -7.59, 29.27], [-7.3, -6.24, 28.68], [0.13, -9.11, 28.54], [-4.01, -6.64, 28.39], [-2.9, -9.04, 28.19], [-5.68, -6.87, 28.66], [-1.35, -9.64, 27.88], [1.41, -10.27, 28.12], [0.76, -7.6, 27.93], [2.7, -2.91, 27.18], [-3.89, -7.99, 27.14], [3.12, -5.97, 43.98], [1.07, -6.86, 44.5], [4.62, -4.4, 43.47], [5.16, -7.04, 43.66], [2.81, -7.94, 42.86], [7.38, -5.07, 43.68], [1.18, -8.23, 43.27], [0.08, -0.14, 43.45], [4.47, -8.45, 42.9], [5.88, -5.57, 43.06], [1.17, -10.09, 42.82], [-0.05, -1.6, 42.38], [-3.79, -2.91, 41.2], [5.78, -5.75, 41.22], [1.58, -10.09, 40.94], [0.04, -1.57, 40.64], [4.78, -4.51, 40.38], [5.78, -7.3, 40.29], [3.13, -5.05, 40.49], [-1.41, -2.14, 39.92], [1.24, -8.49, 40.27], [-8.31, -5.59, 40.24], [-0.89, -4.07, 38.84], [2.52, -6.94, 38.84], [-3.27, -4.08, 38.84], [4.89, -6.93, 38.84], [0.37, -2.58, 37.43], [1.28, -5.42, 37.43], [7.35, -5.92, 37.41], [3.06, -8.76, 37.41], [5.71, -6.45, 37.36], [-4.07, -3.62, 37.35], [0.07, -0.92, 36.87], [1.57, -9.45, 36.87], [-3.08, -2.38, 36.5], [4.72, -5.22, 36.5], [0.33, -1.03, 35.1], [1.3, -9.55, 35.1], [-2.83, -2.49, 34.73], [4.45, -5.32, 34.73], [0.31, -2.64, 34.24], [1.32, -5.47, 34.25], [-1.33, -3.17, 34.18], [2.95, -6.01, 34.19], [5.64, -6.52, 34.17], [-4.03, -3.67, 34.17], [3.5, -7.83, 32.76], [6.91, -5.02, 32.76], [1.12, -7.84, 32.76], [0.51, -10.69, 32.76], [4.73, -6.34, 31.35], [-3.2, -3.54, 31.39], [-5.86, -4.06, 31.2], [-1.37, -1.27, 31.64], [1.25, -10.22, 31.23], [0.25, -1.74, 31.31], [4.47, -4.72, 30.68], [-2.81, -1.88, 30.96], [1.11, -6.13, 30.38], [0.28, -3.3, 30.38], [4.96, -4.81, 28.88], [-2.8, -1.91, 29.22], [1.55, -6.21, 28.64], [0.12, -3.43, 28.56], [4.86, -6.62, 28.23], [-2.9, -3.42, 28.21], [3.17, -6.75, 28.42], [-1.36, -4.06, 27.99], [1.41, -4.56, 28.08], [0.69, -1.91, 27.9], [2.74, -8.65, 27.22], [4.92, -8.13, 27.09]], "relaxed_positions_A": [[-2.94, -2.11, 6.7], [-0.02, -0.12, 8.04], [4.37, -7.51, 8.43], [-1.48, -1.83, 8.43], [-0.02, -3.54, 8.78], [5.83, -7.23, 10.16], [-2.93, -5.34, 11.82], [0.0, -3.31, 13.09], [1.46, -5.01, 13.55], [-1.46, -5.01, 13.55], [5.85, -6.7, 14.0], [-2.93, -4.67, 15.27], [0.0, -2.84, 16.92], [5.85, -6.49, 18.19], [-1.46, -2.5, 18.64], [4.39, -8.18, 18.64], [-2.93, -4.2, 19.1], [0.0, -2.17, 20.37], [5.65, -5.9, 22.26], [-3.1, -4.07, 23.29], [-1.59, -5.75, 23.7], [1.23, -5.74, 23.97], [-0.19, -1.77, 24.23], [-0.33, -5.5, 25.57], [2.91, -2.11, 6.7], [-2.94, -5.8, 8.04], [1.44, -1.83, 8.43], [-4.41, -7.51, 8.43], [-2.95, -9.22, 8.78], [-5.87, -7.23, 10.16], [2.93, -5.34, 11.82], [-2.93, -8.99, 13.09], [7.31, -5.01, 13.55], [4.39, -5.01, 13.55], [-5.85, -6.7, 14.0], [2.93, -4.67, 15.27], [-2.93, -8.52, 16.92], [-5.85, -6.49, 18.19], [-4.39, -8.18, 18.64], [1.46, -2.5, 18.64], [2.93, -4.2, 19.1], [-2.93, -7.85, 20.37], [-6.08, -6.07, 21.99], [2.73, -3.98, 23.91], [4.25, -5.69, 24.05], [7.18, -5.68, 23.94], [-3.01, -7.51, 23.95], [5.77, -5.28, 25.69], [-0.02, -7.79, 6.7], [2.91, -5.8, 8.04], [-1.48, -7.51, 8.43], [1.44, -7.51, 8.43], [2.9, -9.22, 8.78], [-0.02, -7.23, 10.16], [0.0, -11.02, 11.82], [2.93, -8.99, 13.09], [-4.39, -5.01, 13.55], [-7.31, -5.01, 13.55], [0.0, -6.7, 14.0], [0.0, -10.35, 15.27], [2.93, -8.52, 16.92], [0.0, -6.49, 18.19], [1.46, -8.18, 18.64], [-1.46, -8.18, 18.64], [0.0, -9.88, 19.1], [2.93, -7.85, 20.37], [0.01, -5.94, 22.06], [-0.09, -9.69, 23.57], [-7.47, -5.79, 23.78], [-4.49, -5.83, 23.62], [2.78, -7.44, 24.27], [-5.89, -5.66, 25.44], [-5.65, -5.97, 43.98], [1.08, -1.18, 44.5], [-4.15, -4.39, 43.47], [-3.62, -7.04, 43.66], [2.82, -2.26, 42.86], [-1.4, -5.07, 43.68], [1.18, -2.55, 43.27], [0.08, -5.82, 43.45], [-4.3, -8.45, 42.9], [-2.89, -5.57, 43.06], [1.17, -4.41, 42.83], [-0.04, -7.28, 42.38], [-3.79, -8.59, 41.2], [-2.99, -5.75, 41.22], [1.58, -4.41, 40.94], [0.04, -7.25, 40.64], [-4.0, -4.5, 40.38], [-3.0, -7.3, 40.29], [-5.65, -5.04, 40.49], [-1.41, -7.81, 39.92], [1.24, -2.81, 40.27], [0.46, -5.59, 40.24], [-0.89, -9.75, 38.84], [-6.25, -6.94, 38.84], [5.51, -4.08, 38.84], [-3.88, -6.92, 38.84], [0.38, -8.25, 37.43], [-7.5, -5.42, 37.43], [-1.42, -5.92, 37.42], [3.07, -3.08, 37.41], [-3.06, -6.45, 37.36], [4.7, -3.62, 37.35], [0.08, -6.6, 36.87], [1.57, -3.77, 36.87], [-3.08, -8.06, 36.5], [-4.05, -5.22, 36.5], [0.33, -6.71, 35.1], [1.3, -3.87, 35.1], [-2.83, -8.17, 34.73], [-4.32, -5.32, 34.73], [0.31, -8.32, 34.24], [-7.46, -5.47, 34.25], [-1.33, -8.85, 34.19], [-5.82, -6.01, 34.19], [-3.13, -6.52, 34.17], [4.74, -3.67, 34.17], [-5.28, -7.83, 32.77], [-1.86, -5.02, 32.76], [1.12, -2.16, 32.76], [0.51, -5.0, 32.76], [-4.03, -6.34, 31.35], [-3.18, -9.23, 31.4], [2.93, -4.05, 31.18], [-1.34, -6.92, 31.63], [1.27, -4.54, 31.24], [0.28, -7.41, 31.3], [-4.34, -4.72, 30.7], [-2.79, -7.56, 30.99], [-7.76, -6.12, 30.39], [0.26, -8.97, 30.36], [-3.9, -4.82, 28.86], [-2.78, -7.58, 29.26], [-7.3, -6.25, 28.68], [0.13, -9.11, 28.54], [-4.01, -6.63, 28.39], [-2.89, -9.03, 28.19], [-5.68, -6.87, 28.66], [-1.35, -9.64, 27.87], [1.39, -10.28, 28.1], [0.76, -7.61, 27.92], [2.72, -2.93, 27.22], [-3.88, -7.97, 27.13], [3.13, -5.97, 43.98], [1.08, -6.86, 44.5], [4.62, -4.39, 43.47], [5.16, -7.04, 43.66], [2.82, -7.94, 42.86], [7.38, -5.07, 43.68], [1.18, -8.23, 43.27], [0.08, -0.14, 43.45], [4.48, -8.45, 42.9], [5.88, -5.57, 43.06], [1.17, -10.09, 42.83], [-0.04, -1.6, 42.38], [-3.79, -2.91, 41.2], [5.78, -5.75, 41.22], [1.58, -10.09, 40.94], [0.04, -1.57, 40.64], [4.78, -4.5, 40.38], [5.78, -7.3, 40.29], [3.13, -5.04, 40.49], [-1.41, -2.13, 39.92], [1.24, -8.49, 40.27], [-8.31, -5.59, 40.24], [-0.89, -4.07, 38.84], [2.53, -6.94, 38.84], [-3.26, -4.08, 38.84], [4.9, -6.92, 38.84], [0.38, -2.57, 37.43], [1.28, -5.42, 37.43], [7.35, -5.92, 37.42], [3.07, -8.76, 37.41], [5.71, -6.45, 37.36], [-4.07, -3.62, 37.35], [0.08, -0.92, 36.87], [1.57, -9.45, 36.87], [-3.08, -2.38, 36.5], [4.72, -5.22, 36.5], [0.33, -1.03, 35.1], [1.3, -9.55, 35.1], [-2.83, -2.49, 34.73], [4.45, -5.32, 34.73], [0.31, -2.64, 34.24], [1.32, -5.47, 34.25], [-1.33, -3.17, 34.19], [2.96, -6.01, 34.19], [5.64, -6.52, 34.17], [-4.03, -3.67, 34.17], [3.5, -7.83, 32.77], [6.92, -5.02, 32.76], [1.12, -7.84, 32.76], [0.51, -10.68, 32.76], [4.73, -6.34, 31.33], [-3.2, -3.54, 31.37], [-5.87, -4.06, 31.18], [-1.36, -1.26, 31.64], [1.24, -10.22, 31.24], [0.25, -1.74, 31.31], [4.46, -4.72, 30.68], [-2.81, -1.88, 30.96], [1.09, -6.12, 30.38], [0.28, -3.3, 30.37], [4.94, -4.8, 28.86], [-2.77, -1.9, 29.22], [1.54, -6.23, 28.65], [0.13, -3.44, 28.55], [4.85, -6.62, 28.27], [-2.9, -3.41, 28.21], [3.17, -6.78, 28.49], [-1.36, -4.05, 27.97], [1.4, -4.58, 28.06], [0.71, -1.93, 27.89], [2.75, -8.66, 27.26], [4.92, -8.1, 27.1]], "largest_force_eV_per_A": 0.025}, "notes_on_the_results": {"warnings": ["In the slab of CaAl₄O₇, the elements' potentials have shifted from the bulk's by amounts that differ by 0.42 eV, and their mean places its edges.", "CaAl₄O₇'s bare levels, and so the dipole, are those of its partly filled plane, and may be far from a real surface's. So may the line-up, where the crystals hardly bond."]}, "run_times": ["structure search with the learned potential PET-MAD and D3 (216 atoms): 622 s on 16 vCPUs (AMD EPYC).", "r²SCAN+rVV10 potentials and edges of a bulk crystal in our DFT code, 2 runs (6 to 24 atoms): 5 to 6 s each on 16 vCPUs (AMD EPYC).", "HSE06 band edges of a bulk crystal in our DFT code, 2 runs (6 to 24 atoms): 11 to 12 s each on 16 vCPUs (AMD EPYC).", "r²SCAN+rVV10 relaxation of a slab in our DFT code, 3 runs (72 to 216 atoms): 89 to 1,217 s each on 16 vCPUs (Intel Xeon).", "r²SCAN+rVV10 single point of a slab in our DFT code, 3 runs (72 to 216 atoms): 41 to 267 s each on 16 vCPUs (Intel Xeon)."]}